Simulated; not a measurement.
{"series": "Adsorption of the hydrides of group 16 on bare α-Al₂O₃(0001)", "what_changes": "the element", "about": "These values are gathered from the members' own records, and the series may have further members that aren't given here. A pair of members is compared in the methods that have both. The methods disagree on it if two put it in opposite orders, each by more than any stated margin, and it's otherwise too close to tell if one is within that margin. Signs are counted likewise. A percentage is null where the mean size is within the margin. Agreement between methods doesn't show that they're right.", "quantities": [{"quantity": "adsorption energy, in eV", "methods_and_checks": ["Plane-wave PAW DFT, with one adsorbate in a periodic slab's cell. A learned potential proposed the poses, r²SCAN+rVV10 relaxed the best, and the other functionals took its lowest structure, which they relaxed again on metals and left as it was elsewhere, so another form may be lower in them. Each value is for the lowest structure found in which the adsorbate stays whole, counted from the clean slab and the free adsorbate, and is negative for binding. A member that reacted in every start, or in effect in its lowest structure, is missing. Reactions weren't searched for and no barrier was calculated, so a member with no remark on a lower product may be only metastable too. Members can also differ in their cell, as each one's coverage shows, and unlike surfaces in their slab's thickness and in how fully they're ended."], "members": [{"member": "H2O", "note": "0.7 per nm²; O bonded to the surface's Al at 1.93 Å", "r²SCAN+rVV10": -1.43, "rev-vdW-DF2": -1.27, "RPBE-D3": -1.16, "HSE06-D3": -1.38, "ωB97M-V": -1.37}, {"member": "H2S", "note": "0.7 per nm²; S bonded to the surface's Al at 2.44 Å, hydrogen-bonded; the search also met a lower product of a reaction, at -1.61 eV in r²SCAN+rVV10; its class is unchecked against measurements", "r²SCAN+rVV10": -1.02, "rev-vdW-DF2": -0.93, "RPBE-D3": -0.93, "HSE06-D3": -1.08, "ωB97M-V": -0.93}, {"member": "H2Se", "note": "0.7 per nm²; Se bonded to the surface's Al at 2.56 Å; the search also met a lower product of a reaction, at -1.68 eV in r²SCAN+rVV10; its class is unchecked against measurements", "r²SCAN+rVV10": -0.96, "rev-vdW-DF2": -0.89, "RPBE-D3": -0.92, "HSE06-D3": -1.07, "ωB97M-V": -0.87}], "agreement": {"margin": 0.05, "all methods": {"on_each_member's_sign": {"agree": 3, "disagree": 0}, "on_each_pair's_order": {"agree": 2, "disagree": 0, "too_close_to_tell": 1}}, "rev-vdW-DF2 against r²SCAN+rVV10": {"on_each_member's_sign": {"agree": 3, "disagree": 0}, "on_each_pair's_order": {"agree": 2, "disagree": 0, "too_close_to_tell": 1}, "mean_difference": 0.107, "mean_absolute_difference_as_percent_of_the_mean_size": 9.4, "mean_absolute_difference_in_changes_between_members_as_percent_of_their_mean_size": 19.1}, "RPBE-D3 against r²SCAN+rVV10": {"on_each_member's_sign": {"agree": 3, "disagree": 0}, "on_each_pair's_order": {"agree": 2, "disagree": 0, "too_close_to_tell": 1}, "mean_difference": 0.133, "mean_absolute_difference_as_percent_of_the_mean_size": 11.7, "mean_absolute_difference_in_changes_between_members_as_percent_of_their_mean_size": 48.9}, "HSE06-D3 against r²SCAN+rVV10": {"on_each_member's_sign": {"agree": 3, "disagree": 0}, "on_each_pair's_order": {"agree": 2, "disagree": 0, "too_close_to_tell": 1}, "mean_difference": -0.04, "mean_absolute_difference_as_percent_of_the_mean_size": 6.5, "mean_absolute_difference_in_changes_between_members_as_percent_of_their_mean_size": 34.0}, "ωB97M-V against r²SCAN+rVV10": {"on_each_member's_sign": {"agree": 3, "disagree": 0}, "on_each_pair's_order": {"agree": 3, "disagree": 0}, "mean_difference": 0.08, "mean_absolute_difference_as_percent_of_the_mean_size": 7.0, "mean_absolute_difference_in_changes_between_members_as_percent_of_their_mean_size": 6.4}}}]}